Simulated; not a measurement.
{"series": "Ordered monolayers: R–PO(OH)₂ → RPO₃H* + ½ H₂; bare NiAl(110); 2.89 molecules per nm²", "what_changes": "the tail", "about": "These values are gathered from the members' own records, and the series may have further members that aren't given here. A pair of members is compared in the methods that have both. The methods disagree on it if two put it in opposite orders, each by more than any stated margin, and it's otherwise too close to tell if one is within that margin. Signs are counted likewise. A percentage is null where the mean size is within the margin. Agreement between methods doesn't show that they're right.", "quantities": [{"quantity": "the energy of the equation, per molecule, in eV", "methods_and_checks": ["Plane-wave PAW DFT in VASP 6.6.1, at 0 K with no vibrations. rev-vdW-DF2 relaxed the structures, and r²SCAN+rVV10, optB88-vdW and BEEF-vdW are single points on those. These calculations missed our marks against measured monolayers, as their changes of work function are off by 69 to 87%, mostly too negative, and their energies are unchecked. A second, harder search of 55 random layers found a packing over 0.1 eV lower for 3 of them, by up to 0.3 eV (16%). It moved their changes of work function, which depend strongly on the packing, by about 0.14 eV (12%) on average, and by up to 1.6 eV."], "members": [{"member": "R = 1H,1H,2H,2H-perfluorohexyl", "rev-vdW-DF2": -2.68, "r²SCAN+rVV10": -2.83, "optB88-vdW": -3.11, "BEEF-vdW": -2.51}, {"member": "R = pentafluorophenyl", "rev-vdW-DF2": -2.51, "r²SCAN+rVV10": -2.57, "optB88-vdW": -2.86, "BEEF-vdW": -2.31}, {"member": "R = 1H,1H,2H,2H-perfluorodecyl", "rev-vdW-DF2": -2.9, "r²SCAN+rVV10": -3.14, "optB88-vdW": -3.58, "BEEF-vdW": -2.83}, {"member": "R = 12,12,12-trifluorododecyl", "rev-vdW-DF2": -3.27, "r²SCAN+rVV10": -3.35, "optB88-vdW": -3.86, "BEEF-vdW": -2.91}], "agreement": {"margin": 0.1, "all methods": {"on_each_member's_sign": {"agree": 4, "disagree": 0}, "on_each_pair's_order": {"agree": 5, "disagree": 0, "too_close_to_tell": 1}}, "r²SCAN+rVV10 against rev-vdW-DF2": {"on_each_member's_sign": {"agree": 4, "disagree": 0}, "on_each_pair's_order": {"agree": 6, "disagree": 0}, "mean_difference": -0.133, "mean_absolute_difference_as_percent_of_the_mean_size": 4.7, "mean_absolute_difference_in_changes_between_members_as_percent_of_their_mean_size": 24.4}, "optB88-vdW against rev-vdW-DF2": {"on_each_member's_sign": {"agree": 4, "disagree": 0}, "on_each_pair's_order": {"agree": 6, "disagree": 0}, "mean_difference": -0.512, "mean_absolute_difference_as_percent_of_the_mean_size": 18.0, "mean_absolute_difference_in_changes_between_members_as_percent_of_their_mean_size": 46.0}, "BEEF-vdW against rev-vdW-DF2": {"on_each_member's_sign": {"agree": 4, "disagree": 0}, "on_each_pair's_order": {"agree": 5, "disagree": 0, "too_close_to_tell": 1}, "mean_difference": 0.2, "mean_absolute_difference_as_percent_of_the_mean_size": 7.0, "mean_absolute_difference_in_changes_between_members_as_percent_of_their_mean_size": 36.0}}}, {"quantity": "the change of work function, in eV", "methods_and_checks": ["Plane-wave PAW DFT in VASP 6.6.1, at 0 K with no vibrations. rev-vdW-DF2 relaxed the structures, and r²SCAN+rVV10, optB88-vdW and BEEF-vdW are single points on those. These calculations missed our marks against measured monolayers, as their changes of work function are off by 69 to 87%, mostly too negative, and their energies are unchecked. A second, harder search of 55 random layers found a packing over 0.1 eV lower for 3 of them, by up to 0.3 eV (16%). It moved their changes of work function, which depend strongly on the packing, by about 0.14 eV (12%) on average, and by up to 1.6 eV."], "members": [{"member": "R = 1H,1H,2H,2H-perfluorohexyl", "rev-vdW-DF2": -0.38, "r²SCAN+rVV10": -0.47, "optB88-vdW": -0.38, "BEEF-vdW": -0.32}, {"member": "R = pentafluorophenyl", "rev-vdW-DF2": -0.4, "r²SCAN+rVV10": -0.51, "optB88-vdW": -0.38, "BEEF-vdW": -0.33}, {"member": "R = 1H,1H,2H,2H-perfluorodecyl", "rev-vdW-DF2": -0.07, "r²SCAN+rVV10": -0.15, "optB88-vdW": -0.05, "BEEF-vdW": -0.01}, {"member": "R = 12,12,12-trifluorododecyl", "rev-vdW-DF2": -1.14, "r²SCAN+rVV10": -1.22, "optB88-vdW": -1.15, "BEEF-vdW": -1.09}], "agreement": {"margin": 0.3, "all methods": {"on_each_member's_sign": {"agree": 3, "disagree": 0, "too_close_to_tell": 1}, "on_each_pair's_order": {"agree": 5, "disagree": 0, "too_close_to_tell": 1}}, "r²SCAN+rVV10 against rev-vdW-DF2": {"on_each_member's_sign": {"agree": 3, "disagree": 0, "too_close_to_tell": 1}, "on_each_pair's_order": {"agree": 5, "disagree": 0, "too_close_to_tell": 1}, "mean_difference": -0.09, "mean_absolute_difference_as_percent_of_the_mean_size": 18.1, "mean_absolute_difference_in_changes_between_members_as_percent_of_their_mean_size": 3.1}, "optB88-vdW against rev-vdW-DF2": {"on_each_member's_sign": {"agree": 3, "disagree": 0, "too_close_to_tell": 1}, "on_each_pair's_order": {"agree": 5, "disagree": 0, "too_close_to_tell": 1}, "mean_difference": 0.0075, "mean_absolute_difference_as_percent_of_the_mean_size": 2.5, "mean_absolute_difference_in_changes_between_members_as_percent_of_their_mean_size": 3.4}, "BEEF-vdW against rev-vdW-DF2": {"on_each_member's_sign": {"agree": 3, "disagree": 0, "too_close_to_tell": 1}, "on_each_pair's_order": {"agree": 5, "disagree": 0, "too_close_to_tell": 1}, "mean_difference": 0.06, "mean_absolute_difference_as_percent_of_the_mean_size": 12.1, "mean_absolute_difference_in_changes_between_members_as_percent_of_their_mean_size": 1.9}}}]}